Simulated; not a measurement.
{"formula": "RhTeAt", "space_group": "C2/m", "property": "orbital make-up of the electronic states", "method": {"name": "r²SCAN+rVV10, with Löwdin's projections of the states", "program": "our DFT code", "known_error": "In our tests on 61 crystals, our DFT code and VASP agreed within 0.05 eV on a centre and 1 point on a share nine times in ten, but another choice of orbitals often changes a share by 10 to 60% of itself, and typically moves a centre by 0.1 eV, or by 0.3 for an early metal's d and 0.7 for a metal's p."}, "notes": ["Our DFT code projects the states on free atoms' orbitals, made orthogonal by Löwdin's method, and our own script averages over energy, so counts and shares are approximate.", "A shell's centre is the mean energy of the middle 80% of its filled states, over all its element's atoms, and its marks are the means around their 10% and 90% points. Its count includes its share of the bonds, so a formally empty shell has one too.", "Energies are from the valence-band top, and states are counted down to −12 eV, or −17 for Te 5s, Te 5p and At 6p. A shell may have gaps between its marks, so its centre is a mean and needn't be a level. Weight in a distant band can pull a mark far out, and the centre too.", "The shares of the highest filled and the lowest empty state are means over any states that are degenerate with them. Those within 0.3 eV can differ, since a flatter band nearby can outweigh that state.", "The rest of the states lies in shells that aren't named, such as most elements' outer s, or in no orbital, as between the atoms. Most metals' empty p shells aren't projected on, so their neighbours' counts and shares take in part of that weight.", "These states are calculated without spin–orbit coupling, which would split At 6p and Te 5p, and could mix or swap the make-up of the band edges.", "The remaining notes are on the crystal's structure and ground state.", "Nearly all the compounds of At from which the hull is built are copies of like elements' compounds, so a missing competing phase is likelier than usual.", "Spin–orbit coupling, left out unless a result names it, is strong in At. In our r²SCAN tests it raised four astatides' formation energies by 0.2 eV per At atom, lowered KAtF₄'s by as much, and narrowed the astatides' gaps by up to 0.9 eV.", "With spin–orbit coupling a gap in r²SCAN+rVV10 is usually too narrow, so it needn't be nearer the real one than the gap without."], "caution": "The crystal's structure or ground state is in some doubt; see the notes after the results.", "structure": {"cell": {"a": 14.383, "b": 3.924, "c": 7.051, "beta": 118.79}, "sites": [["Rh", "4i", 0.2495, 0, 0.2387], ["Te", "4i", 0.1473, 0, 0.8196], ["At", "4i", 0.3782, 0, 0.7012]], "relaxed_in": "r²SCAN+rVV10", "starting_structure": "a guess, made by putting other elements into another crystal's structure, with its cell estimated from like compounds, by learned potentials and a fit to DFT's volumes"}, "values": {"filled_shells": {"Rh 4d": {"electrons_per_atom": 8.3, "centre_eV": -2.59, "lower_mark_eV": -4.6, "upper_mark_eV": -1.1}, "Te 5s": {"electrons_per_atom": 1.8, "centre_eV": -11.68, "lower_mark_eV": -12.5, "upper_mark_eV": -8.2}, "Te 5p": {"electrons_per_atom": 4.0, "centre_eV": -3.42, "lower_mark_eV": -5.3, "upper_mark_eV": -0.9}, "At 6p": {"electrons_per_atom": 5.1, "centre_eV": -3.32, "lower_mark_eV": -5.2, "upper_mark_eV": -0.9}}, "shares_within_0.3_eV_of_the_valence_band_top_percent": {"At 6p": 41, "Rh 4d": 29, "Te 5p": 27, "Te 5s": 1, "the rest": 2}, "shares_within_0.3_eV_of_the_conduction_band_bottom_percent": {"Rh 4d": 47, "Te 5p": 33, "At 6p": 13, "Te 5s": 2, "the rest": 6}, "shares_of_the_highest_filled_state_percent": {"At 6p": 54, "Te 5p": 30, "Rh 4d": 14, "Te 5s": 1, "the rest": 2}, "shares_of_the_lowest_empty_state_percent": {"Rh 4d": 46, "Te 5p": 42, "At 6p": 4, "the rest": 7}}, "ground_state": {"method": "r²SCAN+rVV10", "program": "our DFT code", "energy_above_hull_meV_per_atom": 6, "magnetic_order": "none"}, "notes_on_the_results": {"notes": ["The remaining notes are on the crystal's structure and ground state.", "In r²SCAN+rVV10, a gap as narrow as this crystal's is often half the real one, or less.", "Spin–orbit coupling takes the ground state's density of states at the Fermi level from 0.00 to 0.15 per eV per atom."]}, "run_times": {"this_property": ["Our DFT code, r²SCAN+rVV10 single point with density of states (6 atoms, 320 k-points, 2,025-point k-mesh for the density of states): 18 s on 16 vCPUs (AMD EPYC)."]}}